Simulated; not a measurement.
{"series": "W in conducting carbides, between the sites", "what_changes": "the host", "about": "These values are gathered from the members' own records, and the series may have further members that aren't given here. A pair of members is compared in the methods that have both. The methods disagree on it if two put it in opposite orders, each by more than any stated margin, and it's otherwise too close to tell if one is within that margin. Signs are counted likewise. A percentage is null where the mean size is within the margin. Agreement between methods doesn't show that they're right.", "quantities": [{"quantity": "the solution energy from the guest's element, in eV", "methods_and_checks": [{"for": ["TiC", "Ti₂AlC", "Ti₃SiC₂", "V₂AlC", "ZrC", "NbC", "Mo₂C", "hexagonal MoC", "HfC", "TaC", "Ta₂AlC", "Ta₂C"], "about": "Calculated in the DFT code at 0 K, at r²SCAN's structures, which began from a learned potential's search. The other methods are single points. These solution energies haven't been checked against measurements."}, {"for": ["VC"], "about": "The other methods are single points. These solution energies haven't been checked against measurements."}], "members": [{"member": "TiC", "note": "In its lowest form the guest has taken a host atom's site, and pushed that atom out.", "r²SCAN": 8.76, "PBEsol": 8.77, "RPBE": 8.41, "optB86b-vdW": 8.67}, {"member": "Ti₂AlC", "note": "In its lowest form the guest has taken a host atom's site, and pushed that atom out. Its own record lists a doubt.", "r²SCAN": 2.71, "PBEsol": 2.58, "RPBE": 2.6, "optB86b-vdW": 2.57}, {"member": "Ti₃SiC₂", "r²SCAN": 2.65, "PBEsol": 2.82, "RPBE": 2.65, "optB86b-vdW": 2.83}, {"member": "VC"}, {"member": "V₂AlC", "note": "In its lowest form the guest has taken a host atom's site, and pushed that atom out.", "r²SCAN": 4.77, "PBEsol": 4.78, "RPBE": 4.51, "optB86b-vdW": 4.54}, {"member": "ZrC", "r²SCAN": 8.52, "PBEsol": 8.96, "RPBE": 8.44, "optB86b-vdW": 8.85}, {"member": "NbC", "note": "Its own record lists a doubt.", "r²SCAN": 10.14, "PBEsol": 10.41, "RPBE": 9.87, "optB86b-vdW": 10.18}, {"member": "Mo₂C", "note": "In its lowest form the guest has taken a host atom's site, and pushed that atom out.", "r²SCAN": 6.04, "PBEsol": 6.01, "RPBE": 5.93, "optB86b-vdW": 5.81}, {"member": "hexagonal MoC", "note": "In its lowest form the guest has taken a host atom's site, and pushed that atom out.", "r²SCAN": 9.05, "PBEsol": 8.81, "RPBE": 8.68, "optB86b-vdW": 8.81}, {"member": "HfC", "r²SCAN": 10.0, "PBEsol": 10.27, "RPBE": 9.65, "optB86b-vdW": 10.12}, {"member": "TaC", "r²SCAN": 11.63, "PBEsol": 11.7, "RPBE": 11.22, "optB86b-vdW": 11.44}, {"member": "Ta₂AlC", "r²SCAN": 3.18, "PBEsol": 3.22, "RPBE": 3.11, "optB86b-vdW": 3.1}, {"member": "Ta₂C", "r²SCAN": 8.35, "PBEsol": 7.92, "RPBE": 7.86, "optB86b-vdW": 7.86}]}, {"quantity": "the migration barrier as an interstitial, along the easiest direction, in eV", "methods_and_checks": [{"for": ["TiC", "Ti₂AlC", "Ti₃SiC₂", "V₂AlC", "ZrC", "NbC", "Mo₂C", "hexagonal MoC", "HfC", "TaC", "Ta₂AlC", "Ta₂C"], "about": "Calculated in the DFT code at 0 K, at r²SCAN's structures, which began from a learned potential's search. The other methods are single points. Interstitials' barriers in compounds haven't been checked against measurements."}, {"for": ["VC"], "about": "The other methods are single points. Interstitials' barriers in compounds haven't been checked against measurements."}], "members": [{"member": "TiC", "note": "In its lowest form the guest has taken a host atom's site, and pushed that atom out.", "r²SCAN": 2.07, "PBEsol": 2.13, "RPBE": 1.85, "optB86b-vdW": 2.03}, {"member": "Ti₂AlC", "note": "In its lowest form the guest has taken a host atom's site, and pushed that atom out. Its own record lists a doubt.", "r²SCAN": 0.28, "PBEsol": 0.45, "RPBE": 0.36, "optB86b-vdW": 0.33}, {"member": "Ti₃SiC₂", "r²SCAN": 0.53, "PBEsol": 0.53, "RPBE": 0.51, "optB86b-vdW": 0.56}, {"member": "VC"}, {"member": "V₂AlC", "note": "In its lowest form the guest has taken a host atom's site, and pushed that atom out. Its own record lists a doubt.", "r²SCAN": 1.21, "PBEsol": 1.09, "RPBE": 1.03, "optB86b-vdW": 1.05}, {"member": "ZrC", "r²SCAN": 1.35, "PBEsol": 1.03, "RPBE": 1.1, "optB86b-vdW": 1.02}, {"member": "NbC", "note": "Its own record lists a doubt.", "r²SCAN": 0.39, "PBEsol": 0.31, "RPBE": 0.38, "optB86b-vdW": 0.35}, {"member": "Mo₂C", "note": "In its lowest form the guest has taken a host atom's site, and pushed that atom out. Its own record lists a doubt.", "r²SCAN": 1.0, "PBEsol": 1.11, "RPBE": 0.97, "optB86b-vdW": 1.05}, {"member": "hexagonal MoC", "note": "In its lowest form the guest has taken a host atom's site, and pushed that atom out.", "r²SCAN": 3.58, "PBEsol": 3.99, "RPBE": 3.55, "optB86b-vdW": 3.67}, {"member": "HfC", "r²SCAN": 1.3, "PBEsol": 1.0, "RPBE": 1.14, "optB86b-vdW": 0.99}, {"member": "TaC", "r²SCAN": 0.56, "PBEsol": 0.53, "RPBE": 0.56, "optB86b-vdW": 0.54}, {"member": "Ta₂AlC", "r²SCAN": 1.2, "PBEsol": 1.0, "RPBE": 0.99, "optB86b-vdW": 1.0}, {"member": "Ta₂C", "r²SCAN": 2.76, "PBEsol": 2.8, "RPBE": 2.72, "optB86b-vdW": 2.69}]}]}